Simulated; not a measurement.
{"material": "Pnma YFeO₃(110) on Cmc2₁ Si₂N₂O(110)", "family": "junctions of semiconductors and insulators", "design": {"substrate": "Si2N2O", "film": "YFeO3", "fit": 1}, "method": "One abrupt interface between two stoichiometric slabs in vacuum, at 0 K, with the film strained to the substrate. Indices are on the axes of each space group's standard setting. Each crystal was relaxed beforehand in r²SCAN+rVV10 in VASP. The learned potential PET-MAD ranked its faces and endings, and with D3 chose the arrangement, and but for magnetic metals and some other magnets set the film's thinning and inner displacements and each slab's far face, which DFT holds as they are. r²SCAN+rVV10 in our DFT code (PAW, 480 eV, dipole correction) relaxed up to 6 Å on each side of the interface, and the same atoms of each slab alone, for up to three pairs of endings. The values are those of the pair with the highest work of separation less the cost of its two cuts, which is the potential's less what the bare slabs gain in DFT. Band edges are those of the unstrained bulk crystals in HSE06, plus any spin–orbit shift from r²SCAN in VASP, lined up by the atoms' potentials in each slab's middle, and followed to the interface along any field there.", "check_against_measurements": {"summary": "The valence offsets were compared with published measurements on 103 pairs, whatever face was measured, and the conduction offsets on 40, many of them derived from measured gaps. They were 0.91 and 0.93 eV off (root mean square). Half of the valence offsets were within 0.38 eV, but 19 missed by over 1 eV, and the worst by 3.9 eV. Sorted afterwards, those with a face that is said to be made neutral by a partly filled plane, or with a warning of a field, did no better than predicting no change, and those with a gap of over 6 eV were about 1.2 eV off. The work and the dipole are unchecked. About a fifth of the library was added after this comparison: most of its magnets, ordered alloys and semimetals, every crystal of over 24 atoms, and those with Pr, Nd or a noble gas.", "properties": {"valence offset": {"bar": "missed, with a mean error in a change of 0.92 eV, against a bar of 0.35 and 1.76 for predicting no change", "least_change_taken_as_resolved": "0.95 eV"}, "conduction offset": {"bar": "missed, with a mean error in a change of 0.70 eV, against a bar of 0.35 and 1.42 for predicting no change", "least_change_taken_as_resolved": "0.95 eV"}}}, "warnings": ["HSE06 can miss a magnet's gap by over 1 eV. It makes those of iron(III)'s and chromium(III)'s oxides too wide, and those of manganese(II)'s compounds too narrow.", "Nothing tests how far the two crystals would react in time, or whether this interface could be grown. Other faces, endings or oxygen contents can give very different values."], "caution": "Some of these results are doubtful; see the notes after them.", "substrate": {"formula": "Si2N2O", "space_group": "Cmc2_1", "lattice_lengths_A": [8.874, 5.489, 4.849], "face": "(110)", "cells_in_the_ending": 1, "outer_planes_before_relaxing": "SiN, O at 0.6 Å, N at 1.2 Å, Si₂ at 1.6 Å", "on_the_relaxed_bare_face": "each element's outermost atom lies at a depth of 0.0 Å for N, 0.4 Å for Si and 0.5 Å for O", "hse06_gap_eV": 6.65, "r2scan_rvv10_gap_without_spin_orbit_coupling_eV": 5.54, "spin_orbit_coupling_included": false, "bare_ionisation_energy_eV": 7.83, "bare_electron_affinity_eV": 1.18}, "film": {"formula": "YFeO3", "space_group": "Pnma", "lattice_lengths_A": [5.588, 7.568, 5.253], "face": "(110)", "cells_in_the_ending": 1, "outer_planes_before_relaxing": "Y, O₂ at 0.4 Å, O at 0.8 Å, Fe₂ at 1.4 Å (the cut goes through a plane of O₄, and leaves it partly filled, with O₂)", "on_the_relaxed_bare_face": "each element's outermost atom lies at a depth of 0.0 Å for Y, 0.1 Å for O and 1.2 Å for Fe", "space_group_note": "The group is that without the spins. The cell was relaxed in a magnetic order of lower symmetry.", "note": "The lattice lengths are the unstrained crystal's, and the bare levels the strained film's.", "hse06_gap_eV": 3.63, "r2scan_rvv10_gap_without_spin_orbit_coupling_eV": 1.64, "spin_orbit_coupling_included": false, "bare_ionisation_energy_eV": 5.71, "bare_electron_affinity_eV": 2.08}, "fit": "1 cell of YFeO₃(110) on 2 of Si₂N₂O(110), with [001] along [1-10], in 50.6 Å² and 180 atoms; the film is strained by +3.1% and −0.7% in the plane and −0.5% along its normal", "values": {"valence_offset_eV": -0.53, "conduction_offset_eV": -3.55, "work_of_separation_J_per_m2": 2.49, "shortest_distance_across_A": 1.65, "interface_dipole_eV": -2.64, "alignment": "staggered (type II), with the lower conduction edge in YFeO₃ and the higher valence edge in Si₂N₂O"}, "standard_errors": {}, "definitions": {"valence_offset_eV": "The film's valence edge less the substrate's.", "conduction_offset_eV": "The film's conduction edge less the substrate's.", "work_of_separation_J_per_m2": "The energy to part the interface into two relaxed slabs, with the film still strained.", "shortest_distance_across_A": "The shortest distance between an atom of the substrate and one of the film.", "interface_dipole_eV": "How far joining raises the film's levels against the substrate's, from where a common vacuum level puts them."}, "search": ["the learned potential PET-MAD, with D3's dispersion, relaxed 64 placings of 2 pairs of endings, and has a work of separation of 2.69 J/m² for this one", "Si₂N₂O ends, before relaxing and in one cell of its face, in SiN, O at 0.6 Å, N at 1.2 Å, Si₂ at 1.6 Å", "YFeO₃ ends, before relaxing and in one cell of its face, in Y, O₂ at 0.4 Å, O at 0.8 Å, Fe₂ at 1.4 Å (the cut goes through a plane of O₄, and leaves it partly filled, with O₂)", "the potential has no spin, and was given Ga in place of Fe"], "other_endings": ["in the same DFT with YFeO₃ ending in O₂, YO at 0.6 Å, Fe₂ at 1.3 Å, YO at 2.0 Å (the cut goes through a plane of YO₃, and leaves it partly filled, with O₂), which ranks 0.20 J/m² behind: valence offset −1.02 eV, conduction offset −4.04 eV, dipole −1.86 eV and work of separation 2.25 J/m², with a bare ionisation energy of 6.98 eV for YFeO₃ and O–Si nearest across (its joined cell's furthest atom, of O, moved 0.82 Å)"], "bonding": "shortest distance across 1.65 Å (O–Si, the film's atom first); contacts within 1.17 times their covalent radii and 0.7 Å of both atoms' shortest: O–Si 4.0 per nm² at 1.65–1.68 Å, Fe–N 2.0 per nm² at 1.96 Å, Y–N 2.0 per nm² at 2.18 Å", "magnetism": ["bulk YFeO₃ is antiferromagnetic, with 4.0 µB on Fe, which came lowest from 4 collinear starts in VASP's r²SCAN before it was relaxed, by 82 meV for each magnetic atom; longer and non-collinear orders weren't tried, and the real crystal's may differ", "in our DFT code's spheres, which differ from VASP's, its magnetic atoms nearest the interface have 3.6 to 3.7 µB on Fe, against 3.5 to 3.6 µB on Fe at the bare face; inside the slab they have 3.8 µB on Fe", "YFeO₃'s cells are counted as magnetic ones, and its slab's moments needn't cancel", "YFeO₃'s edges leave out spin–orbit coupling", "with spins started as in the bulk, the joined cell has 0.0 µB, and its parts 0.0"], "moments_of_the_structures_atoms_bohr_magnetons": [0.0, 0.0, -0.0, -0.0, 0.0, -0.0, -0.0, -0.0, 0.0, -0.0, -0.0, -0.0, -0.0, 0.0, 0.0, 0.0, -0.0, 0.0, -0.0, 0.0, 0.0, -0.0, 0.0, 0.0, 0.0, 0.0, 0.0, 0.0, 0.0, 0.0, 0.0, 0.0, 0.0, 0.0, -0.0, 0.0, 0.01, 0.01, 0.0, 0.01, 0.0, 0.0, -0.0, -0.0, 0.0, 0.0, -0.0, -0.0, -0.0, -0.0, -0.0, -0.0, -0.0, 0.0, -0.0, 0.0, -0.0, 0.0, -0.0, 0.0, 0.0, 0.0, 0.0, 0.0, 0.0, 0.0, 0.0, 0.0, 0.0, 0.0, 0.0, 0.0, 0.01, 0.01, 0.0, 0.0, 0.0, 0.0, 0.0, 0.13, -0.0, -0.21, -0.14, -0.2, -3.61, -3.45, 0.04, -0.0, -0.04, -0.04, -0.09, -0.09, -0.01, -0.06, 3.72, 3.77, 0.01, 0.0, 0.01, -0.04, -0.01, -0.02, -0.0, -0.0, -3.76, -3.78, -0.0, -0.0, 0.0, 0.03, -0.01, -0.01, 0.0, 0.02, 3.79, 3.77, 0.02, 0.0, -0.01, -0.02, 0.02, 0.0, -0.0, -0.01, -3.8, -3.79, -0.01, -0.0, -0.0, 0.02, -0.02, -0.01, 0.0, 0.02, 3.79, 3.77, 0.02, 0.0, -0.01, -0.02, 0.02, -0.0, -0.0, -0.01, -3.8, -3.79, -0.01, -0.0, 0.01, 0.02, -0.01, -0.01, -0.0, 0.03, 3.76, 3.75, -0.04, 0.0, 0.01, 0.01, 0.04, 0.01, 0.0, -0.01, -3.67, -3.73, 0.03, 0.0, -0.11, 0.04, 0.06, -0.0, -0.0, 0.09, 3.58, 3.69, 0.05, 0.17, 0.11, 0.01], "structure": {"cell_A": [[0.0, 5.217, 0.0], [-9.698, 0.0, 0.0], [0.0, 0.0, 53.76]], "symbols": "N Si O N Si Si N O Si N N Si O N Si Si N O Si N N Si O N Si Si N O Si N N Si O N Si Si N O Si N N Si O N Si Si N O Si N N Si O N Si Si N O Si N N Si O N Si Si N O Si N N Si O N Si Si N O Si N Y O O O Fe Fe O Y O O O O Y O Fe Fe O Y O O O O Y O Fe Fe O Y O O O O Y O Fe Fe O Y O O O O Y O Fe Fe O Y O O O O Y O Fe Fe O Y O O O O Y O Fe Fe O Y O O O O Y O Fe Fe O Y O O O O Y O Fe Fe O Y O O O O Y O Fe Fe O O O Y", "substrate_atoms": 80, "positions_from_the_learned_potential_A": [[-4.12, 2.26, 6.68], [-2.62, 2.62, 7.09], [-2.03, 4.1, 7.2], [-1.67, 1.46, 7.84], [-9.67, 1.68, 8.08], [-2.42, 0.01, 8.36], [-4.1, 0.19, 8.64], [-4.63, 2.77, 9.31], [-0.0, 4.31, 9.76], [-1.68, 4.71, 9.82], [-4.1, 4.51, 11.3], [-2.43, 4.88, 11.36], [-2.17, 1.17, 11.89], [-1.68, 3.77, 12.46], [-0.0, 4.01, 12.77], [-2.43, 2.33, 13.01], [-4.1, 2.56, 13.32], [-4.59, 5.16, 13.89], [-0.0, 1.45, 14.42], [-1.68, 1.84, 14.49], [-4.1, 1.61, 15.96], [-2.43, 1.99, 16.03], [-2.17, 3.5, 16.56], [-1.68, 0.89, 17.12], [-0.0, 1.12, 17.44], [-2.43, 4.66, 17.68], [-4.1, 4.89, 17.99], [-4.59, 2.27, 18.55], [-9.7, 3.78, 19.08], [-1.67, 4.15, 19.13], [-4.12, 3.93, 20.65], [-2.45, 4.38, 20.64], [-2.38, 0.76, 20.91], [-1.68, 3.28, 21.74], [-9.68, 3.36, 22.04], [-2.48, 1.79, 22.18], [-4.11, 2.08, 22.71], [-4.62, 4.68, 23.3], [-0.05, 0.74, 23.48], [-1.65, 1.09, 23.43], [-8.97, 2.26, 6.68], [-7.47, 2.62, 7.09], [-6.88, 4.1, 7.2], [-6.52, 1.46, 7.84], [-4.82, 1.68, 8.08], [-7.27, 0.01, 8.36], [-8.95, 0.19, 8.64], [-9.48, 2.77, 9.31], [-4.85, 4.31, 9.76], [-6.53, 4.71, 9.82], [-8.95, 4.51, 11.3], [-7.28, 4.88, 11.36], [-7.02, 1.17, 11.89], [-6.52, 3.77, 12.46], [-4.85, 4.01, 12.77], [-7.27, 2.33, 13.01], [-8.95, 2.56, 13.32], [-9.44, 5.16, 13.89], [-4.85, 1.45, 14.42], [-6.52, 1.84, 14.49], [-8.95, 1.61, 15.96], [-7.27, 1.99, 16.03], [-7.02, 3.5, 16.56], [-6.52, 0.89, 17.12], [-4.85, 1.12, 17.44], [-7.27, 4.66, 17.68], [-8.95, 4.89, 17.99], [-9.44, 2.27, 18.55], [-4.85, 3.78, 19.1], [-6.52, 4.18, 19.16], [-8.93, 3.95, 20.61], [-7.25, 4.31, 20.73], [-6.9, 0.57, 21.34], [-6.52, 3.21, 21.84], [-4.86, 3.52, 22.16], [-7.21, 1.74, 22.43], [-8.91, 1.89, 22.52], [-9.28, 4.43, 23.2], [-4.85, 1.0, 23.85], [-6.54, 1.34, 24.0], [-9.15, 4.38, 47.08], [-1.56, 3.66, 47.08], [-9.2, 1.37, 46.98], [-7.04, 5.02, 46.64], [-7.6, 1.47, 45.9], [-2.75, 4.24, 45.86], [-8.71, 3.28, 45.28], [-0.9, 1.89, 45.23], [-6.02, 2.17, 45.15], [-4.13, 5.14, 45.0], [-3.03, 2.65, 44.87], [-1.3, 4.97, 44.76], [-6.29, 4.31, 44.7], [-8.39, 0.68, 44.34], [-9.31, 4.3, 43.7], [-4.46, 1.63, 44.01], [-0.67, 2.74, 43.17], [-2.7, 4.16, 42.98], [-7.59, 3.73, 42.84], [-5.8, 0.61, 42.79], [-4.78, 3.2, 42.74], [-2.99, 1.09, 42.58], [-7.86, 1.56, 42.37], [-0.26, 0.09, 42.18], [-1.27, 1.65, 41.63], [-6.11, 4.26, 41.63], [-2.31, 3.25, 41.01], [-4.3, 1.76, 40.83], [-9.29, 2.2, 40.68], [-7.5, 0.07, 40.52], [-6.43, 2.66, 40.49], [-4.7, 4.83, 40.34], [-9.62, 4.38, 40.19], [-1.98, 0.63, 40.01], [-2.98, 4.26, 39.39], [-7.83, 1.65, 39.39], [-3.98, 2.67, 38.77], [-6.03, 4.15, 38.6], [-1.26, 3.69, 38.44], [-9.23, 0.64, 38.29], [-8.15, 3.23, 38.27], [-6.36, 1.1, 38.1], [-1.66, 1.54, 37.95], [-3.65, 0.05, 37.77], [-4.69, 1.65, 37.15], [-9.54, 4.26, 37.15], [-5.73, 3.25, 36.54], [-7.72, 1.76, 36.35], [-3.02, 2.2, 36.2], [-1.22, 0.07, 36.04], [-0.15, 2.66, 36.02], [-8.12, 4.83, 35.86], [-3.34, 4.38, 35.71], [-5.4, 0.63, 35.54], [-6.4, 4.26, 34.92], [-1.55, 1.65, 34.92], [-7.4, 2.67, 34.3], [-9.46, 4.15, 34.12], [-4.68, 3.69, 33.97], [-2.95, 0.64, 33.81], [-1.88, 3.23, 33.79], [-0.08, 1.1, 33.63], [-5.08, 1.54, 33.48], [-7.07, 0.05, 33.29], [-8.11, 1.65, 32.68], [-3.26, 4.26, 32.68], [-9.15, 3.25, 32.06], [-1.45, 1.76, 31.88], [-6.44, 2.2, 31.73], [-4.64, 0.07, 31.57], [-3.57, 2.66, 31.54], [-1.84, 4.83, 31.39], [-6.76, 4.38, 31.24], [-8.82, 0.63, 31.06], [-0.09, 4.28, 30.48], [-4.98, 1.64, 30.49], [-1.21, 2.76, 29.89], [-3.24, 4.11, 29.69], [-8.08, 3.66, 29.41], [-6.29, 0.58, 29.29], [-5.32, 3.19, 29.34], [-3.51, 1.07, 29.31], [-8.37, 1.52, 28.9], [-0.58, 0.12, 28.92], [-1.77, 1.65, 28.47], [-6.63, 4.14, 28.07], [-3.02, 3.03, 27.6], [-4.85, 1.63, 27.54], [-0.33, 2.31, 27.29], [-7.89, 5.16, 27.01], [-6.94, 2.4, 27.04], [-5.13, 4.65, 26.96], [-0.32, 4.45, 26.87], [-2.31, 0.46, 27.1], [-3.43, 4.43, 26.29], [-7.53, 1.24, 25.64], [-4.11, 1.19, 25.3], [-1.97, 3.98, 25.26], [-9.34, 0.97, 25.09], [-1.89, 1.87, 25.45]], "relaxed_positions_A": [[-4.12, 2.26, 6.68], [-2.62, 2.62, 7.09], [-2.03, 4.1, 7.2], [-1.67, 1.46, 7.84], [-9.67, 1.68, 8.08], [-2.42, 0.01, 8.36], [-4.1, 0.19, 8.64], [-4.63, 2.77, 9.31], [-0.0, 4.31, 9.76], [-1.68, 4.71, 9.82], [-4.1, 4.51, 11.3], [-2.43, 4.88, 11.36], [-2.17, 1.17, 11.89], [-1.68, 3.77, 12.46], [-0.0, 4.01, 12.77], [-2.43, 2.33, 13.01], [-4.1, 2.56, 13.32], [-4.59, 5.16, 13.89], [-0.0, 1.45, 14.42], [-1.68, 1.84, 14.49], [-4.1, 1.61, 15.96], [-2.43, 1.99, 16.03], [-2.17, 3.5, 16.56], [-1.68, 0.89, 17.12], [-0.0, 1.12, 17.44], [-2.43, 4.66, 17.68], [-4.1, 4.89, 17.99], [-4.59, 2.27, 18.55], [-9.7, 3.78, 19.07], [-1.68, 4.14, 19.13], [-4.12, 3.94, 20.65], [-2.45, 4.38, 20.64], [-2.38, 0.76, 20.91], [-1.68, 3.28, 21.75], [-9.68, 3.36, 22.03], [-2.49, 1.79, 22.17], [-4.12, 2.08, 22.71], [-4.62, 4.67, 23.33], [-0.07, 0.73, 23.47], [-1.68, 1.07, 23.43], [-8.97, 2.26, 6.68], [-7.47, 2.62, 7.09], [-6.88, 4.1, 7.2], [-6.52, 1.46, 7.84], [-4.82, 1.68, 8.08], [-7.27, 0.01, 8.36], [-8.95, 0.19, 8.64], [-9.48, 2.77, 9.31], [-4.85, 4.31, 9.76], [-6.53, 4.71, 9.82], [-8.95, 4.51, 11.3], [-7.28, 4.88, 11.36], [-7.02, 1.17, 11.89], [-6.52, 3.77, 12.46], [-4.85, 4.01, 12.77], [-7.27, 2.33, 13.01], [-8.95, 2.56, 13.32], [-9.44, 5.16, 13.89], [-4.85, 1.45, 14.42], [-6.52, 1.84, 14.49], [-8.95, 1.61, 15.96], [-7.27, 1.99, 16.03], [-7.02, 3.5, 16.56], [-6.52, 0.89, 17.12], [-4.85, 1.12, 17.44], [-7.27, 4.66, 17.68], [-8.95, 4.89, 17.99], [-9.44, 2.27, 18.55], [-4.86, 3.78, 19.1], [-6.53, 4.17, 19.17], [-8.94, 3.95, 20.61], [-7.26, 4.32, 20.72], [-6.9, 0.58, 21.32], [-6.53, 3.22, 21.85], [-4.86, 3.52, 22.16], [-7.22, 1.74, 22.42], [-8.93, 1.89, 22.53], [-9.28, 4.43, 23.21], [-4.86, 1.0, 23.84], [-6.55, 1.34, 23.99], [-9.13, 4.38, 47.13], [-1.55, 3.66, 47.12], [-9.19, 1.37, 47.03], [-7.03, 5.02, 46.68], [-7.59, 1.47, 45.95], [-2.74, 4.24, 45.9], [-8.7, 3.28, 45.33], [-0.89, 1.89, 45.27], [-6.01, 2.17, 45.2], [-4.12, 5.14, 45.04], [-3.02, 2.65, 44.91], [-1.29, 4.96, 44.8], [-6.27, 4.3, 44.74], [-8.37, 0.68, 44.39], [-9.3, 4.3, 43.75], [-4.45, 1.62, 44.06], [-0.65, 2.74, 43.21], [-2.69, 4.16, 43.03], [-7.58, 3.72, 42.89], [-5.79, 0.6, 42.84], [-4.77, 3.19, 42.79], [-2.98, 1.09, 42.62], [-7.85, 1.56, 42.42], [-0.25, 0.08, 42.23], [-1.25, 1.65, 41.67], [-6.1, 4.26, 41.67], [-2.29, 3.25, 41.06], [-4.29, 1.76, 40.87], [-9.28, 2.2, 40.72], [-7.49, 0.07, 40.56], [-6.42, 2.66, 40.54], [-4.69, 4.82, 40.38], [-9.61, 4.37, 40.23], [-1.97, 0.63, 40.06], [-2.96, 4.26, 39.44], [-7.81, 1.65, 39.44], [-3.97, 2.67, 38.82], [-6.02, 4.14, 38.64], [-1.24, 3.69, 38.49], [-9.21, 0.64, 38.33], [-8.14, 3.23, 38.31], [-6.35, 1.1, 38.15], [-1.64, 1.54, 38.0], [-3.63, 0.05, 37.81], [-4.68, 1.65, 37.2], [-9.52, 4.26, 37.2], [-5.72, 3.25, 36.58], [-7.71, 1.76, 36.4], [-3.0, 2.2, 36.25], [-1.21, 0.07, 36.09], [-0.14, 2.66, 36.06], [-8.11, 4.82, 35.91], [-3.33, 4.37, 35.76], [-5.39, 0.63, 35.58], [-6.39, 4.26, 34.96], [-1.54, 1.65, 34.96], [-7.39, 2.67, 34.34], [-9.44, 4.14, 34.17], [-4.67, 3.69, 34.02], [-2.94, 0.64, 33.86], [-1.87, 3.23, 33.84], [-0.07, 1.1, 33.68], [-5.07, 1.54, 33.53], [-7.06, 0.05, 33.34], [-8.1, 1.65, 32.72], [-3.25, 4.26, 32.73], [-9.14, 3.25, 32.11], [-1.44, 1.76, 31.92], [-6.43, 2.2, 31.77], [-4.63, 0.07, 31.61], [-3.56, 2.66, 31.59], [-1.83, 4.82, 31.43], [-6.75, 4.37, 31.28], [-8.81, 0.63, 31.11], [-0.07, 4.27, 30.51], [-4.98, 1.65, 30.52], [-1.21, 2.74, 29.93], [-3.22, 4.11, 29.7], [-8.07, 3.64, 29.49], [-6.31, 0.6, 29.33], [-5.29, 3.22, 29.38], [-3.51, 1.06, 29.32], [-8.37, 1.52, 28.91], [-0.57, 0.11, 28.92], [-1.76, 1.65, 28.49], [-6.62, 4.14, 28.09], [-3.01, 3.02, 27.57], [-4.85, 1.63, 27.55], [-0.3, 2.33, 27.3], [-7.91, 5.19, 27.06], [-6.93, 2.42, 27.08], [-5.12, 4.65, 27.02], [-0.32, 4.46, 26.86], [-2.34, 0.43, 27.11], [-3.44, 4.44, 26.2], [-7.57, 1.28, 25.67], [-4.12, 1.19, 25.31], [-1.9, 3.97, 25.26], [-9.4, 0.94, 25.1], [-1.89, 1.87, 25.45]], "largest_force_eV_per_A": 0.039}, "notes_on_the_results": {"warnings": ["YFeO₃'s bare levels, and so the dipole, are those of its partly filled plane, and may be far from a real surface's. So may the line-up, where the crystals hardly bond.", "The joined cell has rearranged, moving an atom of O in YFeO₃ by 1.5 Å, and another search could end elsewhere."]}, "run_times": ["structure search with the learned potential PET-MAD and D3 (180 atoms): 691 s on 16 vCPUs (AMD EPYC).", "r²SCAN+rVV10 potentials and edges of a bulk crystal in our DFT code, 2 runs (10 to 20 atoms): 12 to 20 s each on 16 vCPUs (AMD EPYC, Intel Xeon).", "HSE06 band edges of a bulk crystal in our DFT code, 2 runs (10 to 20 atoms): 7 to 21 s each on 16 vCPUs (AMD EPYC).", "r²SCAN+rVV10 relaxation of a slab in our DFT code, 5 runs (80 to 180 atoms): 38 to 1,343 s each on 16 vCPUs (AMD EPYC, Intel Xeon).", "r²SCAN+rVV10 single point of a slab in our DFT code, 5 runs (80 to 180 atoms): 33 to 278 s each on 16 vCPUs (AMD EPYC, Intel Xeon)."]}